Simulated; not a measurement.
{"material": "P6/mmm YSi₂(10-10) on C2/m Al₂O₃(100)", "family": "metals on semiconductors and insulators", "design": {"substrate": "Al2O3 C2/m", "film": "YSi2 P6/mmm", "fit": 1}, "method": "One abrupt interface between two stoichiometric slabs in vacuum, at 0 K, with the film strained to the substrate. Indices are on the axes of each space group's standard setting. Each crystal was relaxed beforehand in r²SCAN+rVV10 in VASP. The learned potential PET-MAD ranked its faces and endings, and with D3 chose the arrangement, and but for magnetic metals and some other magnets set the film's thinning and inner displacements and each slab's far face, which DFT holds as they are. r²SCAN+rVV10 in our DFT code (PAW, 480 eV, dipole correction) relaxed up to 6 Å on each side of the interface, and the same atoms of each slab alone, for up to three pairs of endings. The values are those of the pair with the highest work of separation less the cost of its two cuts, which is the potential's less what the bare slabs gain in DFT. Band edges are those of the unstrained bulk crystals in HSE06, plus any spin–orbit shift from r²SCAN in VASP, lined up by the atoms' potentials in each slab's middle, and followed to the interface along any field there.", "check_against_measurements": {"summary": "The barriers were compared with published measurements on 249 pairs, whatever face was measured and with a pair's two barriers related by its measured gap, and were 0.45 eV off for electrons and 0.53 for holes (root mean square), with the largest misses on wide gaps. Their differences between two substrates under one metal beat predicting none, though for electrons only narrowly without the gaps of over 5 eV, but those between two metals on one substrate didn't: they were 0.44 eV off against 0.38, though 70% of those measured at 0.2 eV or more had the right sign. The works were compared with those of 62 pairs, mostly from liquid drops on ceramics or glass and then raised by 28% (the median by which the solid metals' calculated surface energies exceed their liquids' measured surface tensions), and were 0.76 J/m² too high on average, most of all on nitrides, SiC and diamond, and their differences were worse than predicting none (1.04 against 0.54 J/m²). The dipole is unchecked. Where two metals' barriers were calculated to differ by 0.65 eV or more, the measured difference was typically a third of that, so a ranking of metals is the calculation's, and may not hold in real contacts. The 25 electron barriers that were calculated at 0.6 eV or less, with 1.5 eV or more for holes, were 0.5 eV too low on average. About a fifth of the library was added after this comparison: most of its magnets, ordered alloys and semimetals, every crystal of over 24 atoms, and those with Pr, Nd or a noble gas. Eleven electron barriers with those metals, seven of them Cr's, were then 0.77 eV off, or 0.43 without Cr on BN, which was 2.2 eV too low. Three more were stopped unfinished.", "properties": {"electron barrier": {"bar": "missed, with an error in a change of substrate of 0.63 eV, against a bar of 0.40 and 1.31 for predicting no change", "least_change_taken_as_resolved": "0.65 eV"}, "hole barrier": {"bar": "missed, with an error in a change of substrate of 0.80 eV, against a bar of 0.40 and 1.71 for predicting no change", "least_change_taken_as_resolved": "0.8 eV"}}, "failed": {"a barrier's change between two metals on one substrate": "an error of 0.44 eV, against a bar of 0.40 and 0.38 for predicting no change", "work of separation": "an error in a change of 1.04 J/m², against a bar of 0.45 and 0.54 for predicting no change"}}, "known_limit": "Against measurements of liquid metals on crystals with a gap, this method's works of separation did worse than predicting no change. They are those of ideal, clean faces, and can be many times the measured ones, above all on diamond, SiC and nitrides. Our DFT code often warns that a k-mesh, which is shifted off Γ, lacks the crystal's symmetry. For 107 bulk crystals with that warning, the HSE06 gaps were within 0.1 eV of VASP's. Its effect on the slabs is untested.", "warnings": ["Nothing tests how far the two crystals would react in time, or whether this interface could be grown. Other faces, endings or oxygen contents can give very different values."], "substrate": {"formula": "Al2O3", "space_group": "C2/m", "lattice_lengths_A": [11.754, 2.903, 5.61], "face": "(100)", "cells_in_the_ending": 1, "outer_planes_before_relaxing": "AlO₂, Al at 0.9 Å, O₂ at 2.0 Å", "on_the_relaxed_bare_face": "each element's outermost atom lies at a depth of 0.0 Å for O and 0.3 Å for Al", "hse06_gap_eV": 6.64, "r2scan_rvv10_gap_without_spin_orbit_coupling_eV": 5.57, "spin_orbit_coupling_included": false, "bare_ionisation_energy_eV": 7.94, "bare_electron_affinity_eV": 1.3}, "film": {"formula": "YSi2", "space_group": "P6/mmm", "lattice_lengths_A": [4.067, 4.067, 3.975], "face": "(10-10)", "cells_in_the_ending": 1, "outer_planes_before_relaxing": "Si, Y at 1.2 Å, Si at 2.3 Å", "on_the_relaxed_bare_face": "each element's outermost atom lies at a depth of 0.0 Å for Si and 1.1 Å for Y", "note": "The lattice lengths are the unstrained crystal's, and the bare levels the strained film's.", "bare_work_function_eV": 4.59}, "fit": "2 cells of YSi₂(10-10) on 2 of Al₂O₃(100), with [1-21-3] along [001], in 32.6 Å² and 104 atoms; the film is strained by +2.5% and −1.7% in the plane and +0.3% along its normal", "values": {"electron_barrier_eV": 2.66, "hole_barrier_eV": 3.98, "work_of_separation_J_per_m2": 0.35, "shortest_distance_across_A": 2.8, "interface_dipole_eV": 0.63}, "standard_errors": {}, "definitions": {"electron_barrier_eV": "The substrate's conduction edge less the Fermi level.", "hole_barrier_eV": "The Fermi level less the substrate's valence edge.", "work_of_separation_J_per_m2": "The energy to part the interface into two relaxed slabs, with the film still strained.", "shortest_distance_across_A": "The shortest distance between an atom of the substrate and one of the film.", "interface_dipole_eV": "How far joining raises the film's levels against the substrate's, from where a common vacuum level puts them."}, "search": ["the learned potential PET-MAD, with D3's dispersion, relaxed 32 placings, and has a work of separation of 0.42 J/m² for this one", "Al₂O₃ ends, before relaxing and in one cell of its face, in AlO₂, Al at 0.9 Å, O₂ at 2.0 Å", "YSi₂ ends, before relaxing and in one cell of its face, in Si, Y at 1.2 Å, Si at 2.3 Å"], "other_endings": [], "bonding": "shortest distance across 2.80 Å (Si–O, the film's atom first); contacts within 1.17 times their covalent radii and 0.7 Å of both atoms' shortest: none", "structure": {"cell_A": [[0.0, 5.61, 0.0], [-5.806, 0.0, 0.0], [0.0, 0.0, 50.4]], "symbols": "O O Al Al O O Al Al O O O O Al Al O O Al Al O O O O Al Al O O Al Al O O O O Al Al O O Al Al O O O O Al Al O O Al Al O O O O Al Al O O Al Al O O O O Al Al O O Al Al O O O O Al Al O O Al Al O O Si Y Si Si Y Si Si Y Si Si Y Si Si Y Si Si Y Si Si Y Si Si Y Si", "substrate_atoms": 80, "positions_from_the_learned_potential_A": [[-1.45, 1.14, 7.01], [-1.45, 4.31, 7.03], [-2.9, 5.53, 7.27], [-1.45, 2.72, 7.85], [-2.9, 2.7, 8.86], [-2.9, 5.56, 9.09], [-1.45, 5.52, 10.05], [-2.9, 2.8, 10.74], [-1.45, 3.97, 10.84], [-1.45, 1.45, 10.94], [-2.9, 2.64, 12.69], [-0.0, 0.11, 12.82], [-1.45, 1.28, 12.86], [-2.9, 4.16, 13.63], [-1.45, 4.11, 14.61], [-1.45, 1.41, 14.72], [-2.9, 1.36, 15.7], [-1.45, 4.23, 16.47], [-2.9, 5.41, 16.51], [-0.0, 2.88, 16.64], [-1.45, 4.06, 18.39], [-1.45, 1.53, 18.52], [-2.9, 2.71, 18.56], [-1.45, 5.59, 19.33], [-2.9, 5.54, 20.31], [-2.9, 2.83, 20.42], [-1.45, 2.78, 21.4], [-2.9, 0.05, 22.17], [-1.45, 1.23, 22.21], [-1.45, 4.31, 22.34], [-2.9, 5.48, 24.1], [-5.8, 2.98, 24.21], [-1.45, 4.14, 24.26], [-2.9, 1.41, 24.98], [-1.45, 1.38, 25.97], [-1.45, 4.24, 26.17], [-0.0, 4.23, 27.16], [-1.45, 1.4, 27.78], [-5.81, 2.64, 27.96], [-5.8, 0.18, 28.05], [-4.35, 1.14, 7.01], [-4.35, 4.31, 7.03], [-5.81, 5.53, 7.27], [-4.35, 2.72, 7.85], [-5.81, 2.7, 8.86], [-5.8, 5.56, 9.09], [-4.35, 5.52, 10.05], [-5.8, 2.8, 10.74], [-4.35, 3.97, 10.84], [-4.35, 1.45, 10.94], [-5.81, 2.64, 12.69], [-2.9, 0.11, 12.82], [-4.35, 1.28, 12.86], [0.0, 4.16, 13.63], [-4.35, 4.11, 14.61], [-4.35, 1.41, 14.72], [0.0, 1.36, 15.7], [-4.35, 4.23, 16.47], [0.0, 5.41, 16.51], [-2.9, 2.88, 16.64], [-4.35, 4.06, 18.39], [-4.35, 1.53, 18.52], [0.0, 2.71, 18.56], [-4.35, 5.59, 19.33], [0.0, 5.54, 20.31], [0.0, 2.83, 20.42], [-4.35, 2.78, 21.4], [0.0, 0.05, 22.17], [-4.35, 1.23, 22.21], [-4.35, 4.31, 22.34], [-5.81, 5.48, 24.1], [-2.9, 2.97, 24.22], [-4.35, 4.14, 24.26], [-5.8, 1.42, 24.98], [-4.35, 1.38, 25.97], [-4.35, 4.24, 26.17], [-2.9, 4.2, 27.16], [-4.35, 1.4, 27.78], [-2.9, 2.63, 28.02], [-2.9, 0.17, 27.99], [-1.46, 1.4, 43.39], [-4.36, 1.41, 42.3], [-4.36, 4.22, 41.12], [-2.91, 0.0, 39.91], [-0.01, 0.0, 38.7], [-2.91, 0.0, 37.6], [-1.46, 1.41, 36.41], [-4.36, 1.41, 35.29], [-4.36, 4.21, 34.1], [-2.91, 0.02, 32.91], [-0.0, 0.01, 31.64], [-2.9, 5.61, 30.6], [-4.36, 4.21, 43.39], [-1.45, 4.21, 42.3], [-1.46, 1.41, 41.12], [-0.0, 2.81, 39.91], [-2.91, 2.81, 38.7], [-0.0, 2.81, 37.6], [-4.36, 4.21, 36.41], [-1.46, 4.21, 35.29], [-1.45, 1.41, 34.1], [-0.0, 2.81, 32.91], [-2.9, 2.81, 31.65], [-5.8, 2.81, 30.61]], "relaxed_positions_A": [[-1.45, 1.14, 7.01], [-1.45, 4.31, 7.03], [-2.9, 5.53, 7.27], [-1.45, 2.72, 7.85], [-2.9, 2.7, 8.86], [-2.9, 5.56, 9.09], [-1.45, 5.52, 10.05], [-2.9, 2.8, 10.74], [-1.45, 3.97, 10.84], [-1.45, 1.45, 10.94], [-2.9, 2.64, 12.69], [0.0, 0.11, 12.82], [-1.45, 1.28, 12.86], [-2.9, 4.16, 13.63], [-1.45, 4.11, 14.61], [-1.45, 1.41, 14.72], [-2.9, 1.36, 15.7], [-1.45, 4.23, 16.47], [-2.9, 5.41, 16.51], [0.0, 2.88, 16.64], [-1.45, 4.06, 18.39], [-1.45, 1.53, 18.52], [-2.9, 2.71, 18.56], [-1.45, 5.59, 19.33], [-2.9, 5.54, 20.31], [-2.9, 2.83, 20.42], [-1.45, 2.78, 21.4], [-2.9, 0.05, 22.17], [-1.45, 1.23, 22.21], [-1.45, 4.31, 22.34], [-2.9, 5.48, 24.09], [-5.81, 2.97, 24.21], [-1.45, 4.14, 24.28], [-2.9, 1.41, 24.99], [-1.45, 1.38, 25.96], [-1.45, 4.24, 26.16], [-0.0, 4.23, 27.17], [-1.45, 1.4, 27.78], [-5.81, 2.63, 27.94], [-5.81, 0.18, 28.04], [-4.35, 1.14, 7.01], [-4.35, 4.31, 7.03], [-5.81, 5.53, 7.27], [-4.35, 2.72, 7.85], [-5.81, 2.7, 8.86], [-5.8, 5.56, 9.09], [-4.35, 5.52, 10.05], [-5.8, 2.8, 10.74], [-4.35, 3.97, 10.84], [-4.35, 1.45, 10.94], [-5.81, 2.64, 12.69], [-2.9, 0.11, 12.82], [-4.35, 1.28, 12.86], [0.0, 4.16, 13.63], [-4.35, 4.11, 14.61], [-4.35, 1.41, 14.72], [0.0, 1.36, 15.7], [-4.35, 4.23, 16.47], [0.0, 5.41, 16.51], [-2.9, 2.88, 16.64], [-4.35, 4.06, 18.39], [-4.35, 1.53, 18.52], [0.0, 2.71, 18.56], [-4.35, 5.59, 19.33], [0.0, 5.54, 20.31], [0.0, 2.83, 20.42], [-4.35, 2.78, 21.4], [0.0, 0.05, 22.17], [-4.35, 1.23, 22.21], [-4.35, 4.31, 22.34], [-5.8, 5.49, 24.1], [-2.9, 2.97, 24.21], [-4.35, 4.14, 24.28], [-5.8, 1.42, 24.99], [-4.35, 1.38, 25.96], [-4.35, 4.24, 26.16], [-2.9, 4.21, 27.17], [-4.35, 1.4, 27.79], [-2.9, 2.63, 28.02], [-2.9, 0.18, 27.97], [-1.45, 1.4, 43.49], [-4.35, 1.41, 42.4], [-4.36, 4.22, 41.21], [-2.9, 0.0, 40.0], [-0.0, 0.0, 38.8], [-2.9, 0.01, 37.69], [-1.45, 1.41, 36.51], [-4.35, 1.41, 35.42], [-4.36, 4.21, 34.21], [-2.91, 0.01, 33.05], [-0.0, 0.01, 31.81], [-2.9, 5.61, 30.77], [-4.36, 4.21, 43.49], [-1.45, 4.21, 42.4], [-1.45, 1.41, 41.21], [0.0, 2.81, 40.0], [-2.91, 2.81, 38.8], [-0.0, 2.81, 37.69], [-4.36, 4.21, 36.51], [-1.45, 4.21, 35.42], [-1.45, 1.41, 34.21], [0.0, 2.81, 33.04], [-2.9, 2.81, 31.81], [-5.81, 2.82, 30.77]], "largest_force_eV_per_A": 0.033}, "run_times": ["structure search with the learned potential PET-MAD and D3 (104 atoms): 160 s on 16 vCPUs (AMD EPYC).", "r²SCAN+rVV10 potentials and edges of a bulk crystal in our DFT code (10 atoms): 5 s on 16 vCPUs (Intel Xeon).", "HSE06 band edges of a bulk crystal in our DFT code (10 atoms): 27 s on 16 vCPUs (Intel Xeon).", "r²SCAN+rVV10 relaxation of a slab in our DFT code, 3 runs (24 to 104 atoms): 48 to 307 s each on 16 vCPUs (AMD EPYC, Intel Xeon).", "r²SCAN+rVV10 single point of a slab in our DFT code, 3 runs (24 to 104 atoms): 15 to 162 s each on 16 vCPUs (AMD EPYC, Intel Xeon)."]}